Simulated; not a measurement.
{"reaction": "TiF4 + HN(CH3)2 → Ti(N(CH3)2)F3 + HF", "what": "Protolysis in the gas: the N(CH3)2 of HN(CH3)2 takes the place of F on Ti, and that leaves with its H.", "about": "One reaction of two uncharged molecules in the gas. The first is a precursor for atomic layer or chemical vapour deposition, a fragment of one or the product of its earlier exchanges, and the other a co-reactant, etchant, by-product or radical that it may meet. Such reactions run where doses overlap, and are only analogues of those on a surface. The reaction was listed by rule, so the same pair may react faster in another way, and its molecules may never have been made. Each is taken as a monomer, though some, such as BH3 and many of Al's, dimerise. Formulas show which atoms are joined, and no multiple bonds.", "method": {"program": "PySCF 2.15.1, in Gaussian basis sets with density fitting. Elements beyond Kr have scalar-relativistic core potentials, and lighter ones no relativity.", "search": "The learned potential OrbMol-v2 searched each molecule's shapes, conformers and spins. It sought the path from random guesses with the bonds half made, and by drawing the free molecules together, and followed each saddle down on both sides. Isomers of one complex are taken to interconvert freely.", "structures": "The lowest few forms of each molecule and the lowest path's saddles were relaxed in ωB97X-D3(BJ), in def2-TZVP with def2-SVP on C and H. So were that path's intermediates, and the reactants' complex and the deepest one where the potential binds them by over 34 kJ/mol, in one whole spin. That functional also gave the harmonic vibrations (by finite differences), the dipoles, the Mayer bond orders and the Hirshfeld charges, whose free atoms are spherical, spin-restricted Hartree–Fock ones.", "energies": "Single points on those structures in def2-TZVPD, with no counterpoise correction. ωB97M-V is the main method, and each molecule has the spin that is lowest in it. Open shells are unrestricted, and so is a singlet saddle, pair's complex or molecule with a partly filled d shell, where ωB97X-D3(BJ) finds that lower. Those states were tested for stability only in that functional, from which the others start. The d⁰ molecules of Cr, Ru and Os were tested too, unless a doubt says otherwise, but are taken as open shells only where all four functionals prefer that by 8 kJ/mol or more, since exact exchange favours it. Other singlet molecules are restricted and untested. r²SCAN has no exact exchange, and usually puts barriers too low. Spin–orbit coupling is left out, but for the levels of free O, OH and halogen atoms, which are from separate first-order PBE0 runs in our DFT code.", "CCSD(T)": "On restricted Hartree–Fock orbitals with a frozen core, in def2-TZVPP, plus MP2's change on going to def2-QZVPP. It isn't extrapolated to a complete basis. Transition metals' outer s and p shells, and the d shells of Ga to Br and In to I, are correlated in these valence bases with no counterpoise correction, which overbinds their saddles and complexes (by up to 26 kJ/mol, or 39%, in a few tests in MP2).", "thermal_terms": "Ideal gases at 1 bar, of rigid rotors with unscaled harmonic vibrations, each in one conformer. The entropy of modes under about 100 cm⁻¹ is damped by Grimme's formula. All the methods share these terms.", "rates": "Transition-state theory from the free reactants over each saddle, with Eckart's tunnelling. That is in series with their meeting, as hard spheres 5 Å across, and with the products' parting, by detailed balance with such a meeting (or for a single product, with its falling apart at kT/h). They're forward rates, in the limit of high pressure, with any complex in a steady state. An error of 10 kJ/mol changes one eightfold at 300 °C. The shared entropies' error can be tenfold too, and isn't in the spread."}, "known_errors": ["Against measurements on small molecules, ωB97M-V missed three of our five marks. Its reaction enthalpies are off by 7 kJ/mol on average (8%) in 27 cases with no transition metal, which passed, and by 20 (24%) in 14 with one, which missed. Its 16 rates of abstraction are off threefold on average, which passed. Its 12 other rates are off twentyfold, and their changes between like cases by 106%, which missed. The worst are its only two of transition metals: Ti(NMe2)4 with NH3 is ten million times too slow, for no known reason, and Fe(CO)4 with H2, which changes spin, 20,000 times too fast. Its 20 activation energies are off by 7 kJ/mol (42%), which missed. In that order CCSD(T), which lacks that Ti case, is off by 6%, 16%, elevenfold, eightfold and 21%. Four more cases have no calculated rate. Nearly all the rates are of silanes and germanes, and none is of Mo, W, Ru, Rh or Ir, nor of an exchange between centres, a silylation, an addition to an oxo or a transfer of O.", "In 47 random cases with a rate, most of them small, a separate search from other random starts gave one over ten times higher in 1 (2%), by 300,000 times, and over ten times lower in 2.", "DFT refines only the potential's lowest saddle for a stage, unless that fails. "], "molecules": {"TiF4": {"spin": "singlet", "reacting_bonds": ["Ti–F 1.74 Å, order 0.98"], "dipole_D": 0.0, "symmetry_number": 12}, "HN(CH3)2": {"spin": "singlet", "reacting_bonds": ["H–N 1.01 Å, order 0.98"], "dipole_D": 1.07, "symmetry_number": 1}, "Ti(N(CH3)2)F3": {"spin": "singlet", "reacting_bonds": ["Ti–N 1.83 Å, order 1.12"], "dipole_D": 3.74, "symmetry_number": 1}, "HF": {"spin": "singlet", "reacting_bonds": ["H–F 0.93 Å, order 0.97"], "dipole_D": 1.9, "symmetry_number": 1}}, "reaction_enthalpy_at_298_K_kJ_mol": {"ωB97M-V": 71.6, "PW6B95-D3(BJ)": 66.4, "PBE0-D3(BJ)": 65.8, "r²SCAN-D4": 73.4, "CCSD(T)": 55.3, "range": "18.1 kJ/mol, 27% of their mean size", "signs": "agree"}, "of_which_zero_point_kJ_mol": -9.7, "reaction_entropy_at_298_K_J_mol_K": -1.9, "ωB97M-V_reaction_free_energy_at_1_bar_kJ_mol": {"100 °C": 72.8, "200 °C": 73.3, "300 °C": 73.7, "400 °C": 74.0}, "paths": [{"whole_spin": "singlet", "tries": 192, "path": "The lowest found. A lower one may exist.", "stages": [{"imaginary_mode_cm-1": "48i", "enthalpy_over_the_free_reactants_at_298_K_kJ_mol": {"ωB97M-V": 60.1, "PW6B95-D3(BJ)": 59.9, "PBE0-D3(BJ)": 53.5, "r²SCAN-D4": 52.0, "CCSD(T)": 48.0, "range": "12.1 kJ/mol, 22% of their mean size", "signs": "agree"}, "of_which_zero_point_kJ_mol": -2.6, "entropy_at_298_K_J_mol_K": -150.1, "parting": ["Ti–F 2.50 Å, order 0.25", "H–N 1.62 Å, order 0.14"], "forming": ["Ti–N 1.91 Å, order 0.95", "H–F 0.99 Å, order 0.79"], "charge_on_the_first_reactants_atoms_e": -0.2, "structure_Å": "Ti 0.00 0.00 0.00; F -0.29 -0.81 1.53; F -2.46 -0.35 -0.27; F 0.05 -0.91 -1.50; F 1.64 0.63 0.17; C -0.75 2.39 -1.40; H 0.20 2.96 -1.36; H -0.70 1.70 -2.26; H -1.58 3.09 -1.58; N -0.97 1.64 -0.16; H -2.20 0.60 -0.26; C -0.99 2.48 1.03; H -1.84 3.19 0.99; H -0.06 3.06 1.14; H -1.12 1.86 1.93"}], "lowest_complexes_found": [{"what": "the reactants' complex", "enthalpy_over_the_free_reactants_at_298_K_kJ_mol": {"ωB97M-V": -92.7, "PW6B95-D3(BJ)": -89.7, "PBE0-D3(BJ)": -88.5, "r²SCAN-D4": -93.5, "range": "5.0 kJ/mol, 5% of their mean size", "signs": "agree"}, "entropy_at_298_K_J_mol_K": -157.3, "parting": ["Ti–F 1.77 Å, order 0.91", "H–N 1.02 Å, order 0.95"], "forming": ["Ti–N 2.29 Å, order 0.40", "H–F 2.73 Å, order 0.00"], "charge_on_the_first_reactants_atoms_e": -0.27}]}], "rates": {"°C": [100, 200, 300, 400], "log10_rate_constant_cm3_per_molecule_and_s": {"ωB97M-V": [-22.8, -20.8, -19.6, -18.7], "PW6B95-D3(BJ)": [-22.7, -20.8, -19.5, -18.6], "PBE0-D3(BJ)": [-21.8, -20.1, -19.0, -18.1], "r²SCAN-D4": [-21.6, -19.9, -18.8, -18.0], "CCSD(T)": [-21.1, -19.5, -18.5, -17.7], "range": [1.7, 1.3, 1.1, 1.0]}, "ωB97M-V_log10_chance_per_collision": [-13.3, -11.5, -10.2, -9.4], "ωB97M-V_limited_at_300_°C_by": "a saddle", "ωB97M-V_tunnelling_factor_at_the_highest_saddle": [1.0, 1.0, 1.0, 1.0]}, "run_times": ["search over shapes, conformers and spins, with the learned potential OrbMol-v2, 4 runs (2 to 13 atoms): 12 to 36 s each on 4 vCPUs (AMD EPYC).", "ωB97X-D3(BJ) relaxations and vibrations, and single points in four functionals, in PySCF, 2 runs (5 to 13 atoms): 105 to 729 s each on 8 vCPUs (AMD EPYC, Intel Xeon).", "ωB97X-D3(BJ) relaxations and vibrations, and single points in four functionals, in PySCF, 2 runs (2 to 10 atoms): 10 to 95 s each on 4 vCPUs (AMD EPYC).", "search for a reaction's path, with the learned potential OrbMol-v2, 2 runs (15 atoms): 282 to 825 s each on 16 vCPUs (AMD EPYC).", "ωB97X-D3(BJ) saddle search and vibrations, and single points in four functionals, in PySCF (15 atoms): 777 s on 8 vCPUs (AMD EPYC).", "ωB97X-D3(BJ) relaxation of a complex, its vibrations, and single points in four functionals, in PySCF (15 atoms): 603 s on 8 vCPUs (AMD EPYC).", "CCSD(T) in a triple-zeta basis, and MP2 in that and a quadruple-zeta one, in PySCF (15 atoms): 3,352 s on 32 vCPUs (AMD EPYC).", "CCSD(T) in a triple-zeta basis, and MP2 in that and a quadruple-zeta one, in PySCF (5 atoms): 162 s on 8 vCPUs (AMD EPYC).", "CCSD(T) in a triple-zeta basis, and MP2 in that and a quadruple-zeta one, in PySCF, 2 runs (2 to 10 atoms): 4 to 91 s each on 4 vCPUs (AMD EPYC).", "CCSD(T) in a triple-zeta basis, and MP2 in that and a quadruple-zeta one, in PySCF (13 atoms): 1,609 s on 16 vCPUs (Intel Xeon)."]}